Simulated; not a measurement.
{"formula": "Fr2TlRhF6", "space_group": "Fm-3m", "property": "electric field gradients and quadrupole couplings", "method": {"name": "r²SCAN", "program": "dft", "known_error": "In our tests on 74 crystals, 83 quadrupole couplings of various elements lay typically 10% from the measured ones, and within 25% four times in five, though small ones can be far off."}, "notes": ["The gradients are for atoms at rest. Vzz is the tensor's principal value of largest size.", "Spin–orbit coupling is left out, which can move the gradients at and beside Tl. In our tests it moved some heavy elements' by next to nothing, and Bi's in Bi₂Se₃ by over half.", "The remaining notes are on the crystal's structure and ground state.", "Nearly all the compounds of Fr from which the hull is built are copies of like elements' compounds, so a missing competing phase is likelier than usual.", "In our tests on compounds of Rh, Ir, Pd, Pt or Au with oxygen or a halogen, the gap in r²SCAN was typically 30 to 50% narrower than HSE06's, which may itself be too wide.", "With spin–orbit coupling a gap in r²SCAN is usually too narrow, so it needn't be nearer the real one than the gap without."], "structure": {"cell": {"a": 9.306}, "sites": [["Fr", "8c", 0.25, 0.25, 0.25], ["Tl", "4a", 0, 0, 0], ["Rh", "4b", 0.5, 0.5, 0.5], ["F", "24e", 0.2855, 0, 0]], "relaxed_in": "r²SCAN", "starting_structure": "a guess, made by putting other elements into another crystal's structure, with its cell estimated from like compounds, by learned potentials and a fit to DFT's volumes"}, "values": {"sites": {"Fr": {"Vzz_1e21_V_per_m2": 0.0}, "Tl": {"Vzz_1e21_V_per_m2": 0.0}, "Rh": {"Vzz_1e21_V_per_m2": 0.0}, "F": {"Vzz_1e21_V_per_m2": 14.5, "asymmetry": 0.0, "Vzz_axis": "along ⟨100⟩ (towards a neighbouring Rh)"}}}, "ground_state": {"method": "r²SCAN", "program": "dft", "energy_above_hull_meV_per_atom": 0, "magnetic_order": "none"}, "notes_on_the_results": {"notes": ["Among the atoms of F, Vzz lies along 3 different directions.", "By Löwdin's projections, F's p orbital along the axis of Vzz holds 1.73 electrons, and the two across it 1.97 each on average. These counts move charge from anions to cations, so they compare only between sites with like neighbours, and to about 0.03 electron. In our tests such counts followed large changes of a gradient, but not always those of about 10%."]}, "run_times": {"this_property": ["r²SCAN single point with electric field gradients (10 atoms, 6×6×6 k-mesh): 14 s on 4 vCPUs (Intel Xeon).", "r²SCAN single point (10 atoms, 6×6×6 k-mesh): 14 s on 4 vCPUs (Intel Xeon).", "Together these used 1.9 vCPU-minutes."]}}